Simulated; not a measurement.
{"material": "Pm-3m SrHg(110) on Cc Cu₂SnS₃(010)", "family": "metals on semiconductors and insulators", "design": {"substrate": "Cu2SnS3", "film": "SrHg", "fit": 1}, "method": "One abrupt interface between two stoichiometric slabs in vacuum, at 0 K, with the film strained to the substrate. Indices are on the axes of each space group's standard setting. Each crystal was relaxed beforehand in r²SCAN+rVV10 in VASP. The learned potential PET-MAD ranked its faces and endings, and with D3 chose the arrangement, and but for magnetic metals and some other magnets set the film's thinning and inner displacements and each slab's far face, which DFT holds as they are. r²SCAN+rVV10 in our DFT code (PAW, 480 eV, dipole correction) relaxed up to 6 Å on each side of the interface, and the same atoms of each slab alone, for up to three pairs of endings. The values are those of the pair with the highest work of separation less the cost of its two cuts, which is the potential's less what the bare slabs gain in DFT. Band edges are those of the unstrained bulk crystals in HSE06, plus any spin–orbit shift from r²SCAN in VASP, lined up by the atoms' potentials in each slab's middle, and followed to the interface along any field there.", "check_against_measurements": {"summary": "The barriers were compared with published measurements on 249 pairs, whatever face was measured and with a pair's two barriers related by its measured gap, and were 0.45 eV off for electrons and 0.53 for holes (root mean square), with the largest misses on wide gaps. Their differences between two substrates under one metal beat predicting none, though for electrons only narrowly without the gaps of over 5 eV, but those between two metals on one substrate didn't: they were 0.44 eV off against 0.38, though 70% of those measured at 0.2 eV or more had the right sign. The works were compared with those of 62 pairs, mostly from liquid drops on ceramics or glass and then raised by 28% (the median by which the solid metals' calculated surface energies exceed their liquids' measured surface tensions), and were 0.76 J/m² too high on average, most of all on nitrides, SiC and diamond, and their differences were worse than predicting none (1.04 against 0.54 J/m²). The dipole is unchecked. Where two metals' barriers were calculated to differ by 0.65 eV or more, the measured difference was typically a third of that, so a ranking of metals is the calculation's, and may not hold in real contacts. The 25 electron barriers that were calculated at 0.6 eV or less, with 1.5 eV or more for holes, were 0.5 eV too low on average. About a fifth of the library was added after this comparison: most of its magnets, ordered alloys and semimetals, every crystal of over 24 atoms, and those with Pr, Nd or a noble gas. Eleven electron barriers with those metals, seven of them Cr's, were then 0.77 eV off, or 0.43 without Cr on BN, which was 2.2 eV too low. Three more were stopped unfinished.", "properties": {"electron barrier": {"bar": "missed, with an error in a change of substrate of 0.63 eV, against a bar of 0.40 and 1.31 for predicting no change", "least_change_taken_as_resolved": "0.65 eV"}, "hole barrier": {"bar": "missed, with an error in a change of substrate of 0.80 eV, against a bar of 0.40 and 1.71 for predicting no change", "least_change_taken_as_resolved": "0.8 eV"}}, "failed": {"a barrier's change between two metals on one substrate": "an error of 0.44 eV, against a bar of 0.40 and 0.38 for predicting no change", "work of separation": "an error in a change of 1.04 J/m², against a bar of 0.45 and 0.54 for predicting no change"}}, "known_limit": "Against measurements of liquid metals on crystals with a gap, this method's works of separation did worse than predicting no change. They are those of ideal, clean faces, and can be many times the measured ones, above all on diamond, SiC and nitrides. Our DFT code often warns that a k-mesh, which is shifted off Γ, lacks the crystal's symmetry. For 107 bulk crystals with that warning, the HSE06 gaps were within 0.1 eV of VASP's. Its effect on the slabs is untested.", "warnings": ["Nothing tests how far the two crystals would react in time, or whether this interface could be grown. Other faces, endings or oxygen contents can give very different values."], "caution": "Some of these results are doubtful; see the notes after them.", "substrate": {"formula": "Cu2SnS3", "space_group": "Cc", "lattice_lengths_A": [6.613, 11.466, 6.634], "face": "(010)", "cells_in_the_ending": 1, "outer_planes_before_relaxing": "CuSnS₂, Cu₂S₂ at 1.9 Å", "on_the_relaxed_bare_face": "each element's outermost atom lies at a depth of 0.0 Å for S, 0.7 Å for Cu and 0.8 Å for Sn", "hse06_gap_eV": 0.6, "r2scan_rvv10_gap_without_spin_orbit_coupling_eV": 0.04, "spin_orbit_coupling_included": true, "bare_ionisation_energy_eV": 5.61, "bare_electron_affinity_eV": 5.01}, "film": {"formula": "SrHg", "space_group": "Pm-3m", "lattice_lengths_A": [3.949, 3.949, 3.949], "face": "(110)", "cells_in_the_ending": 1, "outer_planes_before_relaxing": "SrHg, SrHg at 2.8 Å", "on_the_relaxed_bare_face": "each element's outermost atom lies at a depth of 0.0 Å for Sr and 0.3 Å for Hg", "note": "The lattice lengths are the unstrained crystal's, and the bare levels the strained film's.", "bare_work_function_eV": 3.0}, "fit": "2 cells of SrHg(110) on 1 of Cu₂SnS₃(010), with [1-1-1] along [100], in 41.3 Å² and 68 atoms; the film is strained by −3.0% and −3.4% in the plane and +2.3% along its normal", "values": {"electron_barrier_eV": -0.31, "hole_barrier_eV": 0.91, "work_of_separation_J_per_m2": 1.98, "shortest_distance_across_A": 2.9, "interface_dipole_eV": -1.71}, "standard_errors": {"electron_barrier_eV": 0.31, "hole_barrier_eV": 0.31, "interface_dipole_eV": 0.31}, "definitions": {"electron_barrier_eV": "The substrate's conduction edge less the Fermi level.", "hole_barrier_eV": "The Fermi level less the substrate's valence edge.", "work_of_separation_J_per_m2": "The energy to part the interface into two relaxed slabs, with the film still strained.", "shortest_distance_across_A": "The shortest distance between an atom of the substrate and one of the film.", "interface_dipole_eV": "How far joining raises the film's levels against the substrate's, from where a common vacuum level puts them.", "standard_errors": "Rough allowances for tied endings, a field in a slab, charge in r²SCAN's bands or a semimetal's gap on the k-mesh. They aren't statistical, and leave out the method's own error."}, "search": ["the learned potential PET-MAD, with D3's dispersion, relaxed 32 placings of 2 pairs of endings, and has a work of separation of 2.12 J/m² for this one", "Cu₂SnS₃ ends, before relaxing and in one cell of its face, in CuSnS₂, Cu₂S₂ at 1.9 Å", "SrHg ends, before relaxing and in one cell of its face, in SrHg, SrHg at 2.8 Å"], "other_endings": ["in the same DFT with Cu₂SnS₃ ending in CuS, CuSnS₂ at 2.0 Å (the cut goes through a plane of Cu₂S₂, and leaves it partly filled, with CuS), which ranks 0.08 J/m² behind: electron barrier 0.24 eV, hole barrier 0.36 eV, dipole −2.44 eV and work of separation 1.92 J/m², with a bare ionisation energy of 5.80 eV for Cu₂SnS₃ and Hg–S nearest across (its joined cell's furthest atom, of S, moved 2.35 Å; less sure, for charge in r²SCAN's own bands, a rearranged joined cell, the start of a reaction or of mixing and a slab that may have changed form)"], "bonding": "shortest distance across 2.90 Å (Sr–S, the film's atom first); contacts within 1.17 times their covalent radii and 0.7 Å of both atoms' shortest: Sr–S 12.1 per nm² at 2.90–3.04 Å, Sr–Cu 9.7 per nm² at 3.18–3.56 Å, Sr–Sn 2.4 per nm² at 3.50 Å", "structure": {"cell_A": [[6.613, 0.0, 0.0], [2.225, 6.25, 0.0], [0.0, 0.0, 50.4]], "symbols": "Cu S S Sn S Cu Cu S Sn S S Cu Cu S S Sn S Cu Cu S Sn S S Cu Cu S S Sn S Cu Cu S Sn S S Cu Cu S S Sn S Cu Cu S Sn S S Cu Sr Hg Sr Hg Sr Hg Sr Hg Sr Hg Sr Hg Sr Hg Sr Hg Sr Hg Sr Hg", "substrate_atoms": 48, "positions_from_the_learned_potential_A": [[0.35, 0.28, 8.32], [6.77, 2.39, 7.65], [4.48, 5.66, 7.59], [4.72, 3.4, 8.27], [7.67, 5.45, 9.56], [7.72, 3.14, 9.59], [5.48, 6.21, 9.59], [3.24, 2.29, 9.79], [2.3, 6.19, 11.47], [6.59, 2.45, 11.51], [4.59, 5.48, 11.58], [4.39, 3.19, 11.57], [3.28, 0.07, 13.48], [3.48, 2.35, 13.51], [7.7, 5.59, 13.57], [1.2, 3.09, 13.61], [4.4, 5.46, 15.28], [4.47, 3.18, 15.39], [0.05, 0.06, 15.42], [6.59, 2.34, 15.54], [5.61, 6.21, 17.2], [3.29, 2.46, 17.24], [7.9, 5.48, 17.3], [7.7, 3.2, 17.34], [6.59, 0.07, 19.21], [6.79, 2.35, 19.25], [4.4, 5.59, 19.31], [4.5, 3.09, 19.34], [7.7, 5.46, 21.01], [1.17, 3.18, 21.13], [3.36, 0.06, 21.15], [3.28, 2.34, 21.27], [2.31, 6.21, 22.94], [6.59, 2.46, 22.97], [4.6, 5.48, 23.03], [4.4, 3.2, 23.07], [3.3, 0.08, 24.93], [3.52, 2.33, 24.98], [7.69, 5.6, 25.04], [1.25, 3.1, 25.02], [4.42, 5.47, 26.73], [4.37, 3.2, 26.92], [2.29, 6.23, 26.92], [6.55, 2.31, 26.94], [5.21, 6.02, 28.97], [3.36, 2.36, 28.85], [7.78, 5.51, 28.82], [1.57, 3.44, 28.05], [4.81, 1.06, 42.81], [5.93, 4.19, 42.52], [7.02, 2.63, 39.79], [3.71, 2.63, 39.97], [4.81, 1.06, 37.0], [5.92, 4.19, 37.0], [7.19, 2.75, 34.07], [3.92, 2.39, 33.88], [6.02, 1.91, 29.89], [6.15, 4.78, 31.72], [2.62, 4.19, 42.81], [1.51, 1.07, 42.52], [4.83, 5.75, 39.79], [8.13, 5.75, 39.97], [2.62, 4.19, 37.0], [1.5, 1.06, 37.0], [4.65, 5.63, 34.37], [7.97, 6.03, 33.87], [2.81, 4.33, 31.01], [2.14, 1.08, 31.73]], "relaxed_positions_A": [[0.35, 0.28, 8.32], [6.77, 2.39, 7.65], [4.48, 5.66, 7.59], [4.72, 3.4, 8.27], [7.67, 5.45, 9.56], [7.72, 3.14, 9.59], [5.48, 6.21, 9.59], [3.24, 2.29, 9.79], [2.3, 6.19, 11.47], [6.59, 2.45, 11.51], [4.59, 5.48, 11.58], [4.39, 3.19, 11.57], [3.28, 0.07, 13.48], [3.48, 2.35, 13.51], [7.7, 5.59, 13.57], [1.2, 3.09, 13.61], [4.4, 5.46, 15.28], [4.47, 3.18, 15.39], [0.05, 0.06, 15.42], [6.59, 2.34, 15.54], [5.61, 6.21, 17.2], [3.29, 2.46, 17.24], [7.9, 5.48, 17.3], [7.7, 3.2, 17.34], [6.59, 0.07, 19.21], [6.79, 2.35, 19.25], [4.4, 5.59, 19.31], [4.5, 3.09, 19.34], [7.7, 5.46, 21.01], [1.17, 3.18, 21.13], [3.36, 0.06, 21.15], [3.28, 2.34, 21.27], [2.31, 6.21, 22.94], [6.59, 2.46, 22.97], [4.6, 5.48, 23.03], [4.4, 3.2, 23.07], [3.3, 0.06, 24.94], [3.54, 2.32, 24.99], [7.7, 5.61, 25.05], [1.27, 3.1, 25.01], [4.42, 5.46, 26.72], [4.36, 3.18, 26.97], [2.28, 6.24, 26.95], [6.58, 2.34, 26.95], [5.2, 5.98, 29.0], [3.37, 2.34, 28.9], [7.79, 5.51, 28.86], [1.64, 3.47, 28.06], [4.69, 0.99, 42.92], [5.8, 4.12, 42.62], [6.89, 2.56, 39.9], [3.58, 2.56, 40.08], [4.68, 0.99, 37.11], [5.79, 4.12, 37.11], [6.7, 2.41, 34.08], [3.42, 2.71, 34.24], [6.09, 1.95, 29.82], [6.25, 4.73, 31.82], [2.49, 4.12, 42.92], [1.38, 0.99, 42.62], [4.7, 5.68, 39.9], [8.0, 5.68, 40.08], [2.49, 4.12, 37.11], [1.38, 0.99, 37.11], [4.78, 5.74, 34.47], [8.09, 5.47, 34.23], [2.9, 4.38, 31.1], [2.16, 1.19, 31.83]], "largest_force_eV_per_A": 0.028}, "notes_on_the_results": {"warnings": ["r²SCAN all but closes Cu₂SnS₃'s gap, so its edges are less sure.", "The Fermi level has reached r²SCAN's own conduction band, whose carriers hold it back, so the barriers are less sure. The edges are read just behind the relaxed atoms.", "A negative barrier's size isn't reliable, since the edges were corrected after the charge had settled, and the k-mesh misses the band's extremum. It means that there is little or no barrier, and that the other is about the gap.", "The joined cell has rearranged, moving an atom of Sr in SrHg by 2.3 Å, and another search could end elsewhere.", "The crystals have begun to react or mix, and the values include that. These atoms have lost at least half of their shortest bonds to their own crystal, and are bonded to the other: 1 Sr of SrHg (from Hg to S)."]}, "run_times": ["structure search with the learned potential PET-MAD and D3 (68 atoms): 200 s on 16 vCPUs (AMD EPYC).", "r²SCAN+rVV10 potentials and edges of a bulk crystal in our DFT code (12 atoms): 27 s on 16 vCPUs (Intel Xeon).", "HSE06 band edges of a bulk crystal in our DFT code (12 atoms): 27 s on 16 vCPUs (AMD EPYC).", "r²SCAN+rVV10 relaxation of a slab in our DFT code, 5 runs (20 to 68 atoms): 38 to 483 s each on 16 vCPUs (AMD EPYC, Intel Xeon).", "r²SCAN+rVV10 single point of a slab in our DFT code, 5 runs (20 to 68 atoms): 59 to 229 s each on 16 vCPUs (AMD EPYC, Intel Xeon)."]}